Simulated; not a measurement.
{"material": "P2₁3 FeSi(110) on F-43m TaRuSb(110)", "family": "junctions of semiconductors and insulators", "design": {"substrate": "TaRuSb", "film": "FeSi", "fit": 1}, "method": "One abrupt interface between two stoichiometric slabs in vacuum, at 0 K, with the film strained to the substrate. Indices are on the axes of each space group's standard setting. Each crystal was relaxed beforehand in r²SCAN+rVV10 in VASP. The learned potential PET-MAD ranked its faces and endings, and with D3 chose the arrangement, and but for magnetic metals and some other magnets set the film's thinning and inner displacements and each slab's far face, which DFT holds as they are. r²SCAN+rVV10 in our DFT code (PAW, 480 eV, dipole correction) relaxed up to 6 Å on each side of the interface, and the same atoms of each slab alone, for up to three pairs of endings. The values are those of the pair with the highest work of separation less the cost of its two cuts, which is the potential's less what the bare slabs gain in DFT. Band edges are those of the unstrained bulk crystals in HSE06, plus any spin–orbit shift from r²SCAN in VASP, lined up by the atoms' potentials in each slab's middle, and followed to the interface along any field there.", "check_against_measurements": {"summary": "The valence offsets were compared with published measurements on 103 pairs, whatever face was measured, and the conduction offsets on 40, many of them derived from measured gaps. They were 0.91 and 0.93 eV off (root mean square). Half of the valence offsets were within 0.38 eV, but 19 missed by over 1 eV, and the worst by 3.9 eV. Sorted afterwards, those with a face that is said to be made neutral by a partly filled plane, or with a warning of a field, did no better than predicting no change, and those with a gap of over 6 eV were about 1.2 eV off. The work and the dipole are unchecked. About a fifth of the library was added after this comparison: most of its magnets, ordered alloys and semimetals, every crystal of over 24 atoms, and those with Pr, Nd or a noble gas.", "properties": {"valence offset": {"bar": "missed, with a mean error in a change of 0.92 eV, against a bar of 0.35 and 1.76 for predicting no change", "least_change_taken_as_resolved": "0.95 eV"}, "conduction offset": {"bar": "missed, with a mean error in a change of 0.70 eV, against a bar of 0.35 and 1.42 for predicting no change", "least_change_taken_as_resolved": "0.95 eV"}}}, "known_limit": "Our DFT code often warns that a k-mesh, which is shifted off Γ, lacks the crystal's symmetry. For 107 bulk crystals with that warning, the HSE06 gaps were within 0.1 eV of VASP's. Its effect on the slabs is untested.", "warnings": ["FeSi is taken to have no magnetic order, and so has no spin here, whether or not r²SCAN would give it a moment.", "Nothing tests how far the two crystals would react in time, or whether this interface could be grown. Other faces, endings or oxygen contents can give very different values."], "caution": "Some of these results are doubtful; see the notes after them.", "substrate": {"formula": "TaRuSb", "space_group": "F-43m", "lattice_lengths_A": [6.141, 6.141, 6.141], "face": "(110)", "cells_in_the_ending": 1, "outer_planes_before_relaxing": "TaRuSb, TaRuSb at 2.2 Å", "on_the_relaxed_bare_face": "each element's outermost atom lies at a depth of 0.0 Å for Sb, 0.4 Å for Ru and 0.4 Å for Ta", "hse06_gap_eV": 1.25, "r2scan_rvv10_gap_without_spin_orbit_coupling_eV": 0.86, "spin_orbit_coupling_included": true, "bare_ionisation_energy_eV": 4.77, "bare_electron_affinity_eV": 3.52}, "film": {"formula": "FeSi", "space_group": "P2_13", "lattice_lengths_A": [4.399, 4.399, 4.399], "face": "(110)", "cells_in_the_ending": 1, "outer_planes_before_relaxing": "Si, FeSi at 0.6 Å, Fe₂ at 1.3 Å, FeSi at 2.1 Å", "on_the_relaxed_bare_face": "each element's outermost atom lies at a depth of 0.0 Å for Si and 0.6 Å for Fe", "note": "The lattice lengths are the unstrained crystal's, and the bare levels the strained film's.", "hse06_gap_eV": 1.46, "r2scan_rvv10_gap_without_spin_orbit_coupling_eV": 0.33, "spin_orbit_coupling_included": false, "bare_ionisation_energy_eV": 5.94, "bare_electron_affinity_eV": 4.48}, "fit": "1 cell of FeSi(110) on 1 of TaRuSb(110), with [001] along [1-10], in 26.7 Å² and 97 atoms; the film is strained by −1.3% and −1.3% in the plane and +1.0% along its normal", "values": {"valence_offset_eV": 0.3, "conduction_offset_eV": 0.51, "work_of_separation_J_per_m2": 4.47, "shortest_distance_across_A": 2.4, "interface_dipole_eV": 1.47, "alignment": "staggered (type II), with the lower conduction edge in TaRuSb and the higher valence edge in FeSi"}, "standard_errors": {}, "definitions": {"valence_offset_eV": "The film's valence edge less the substrate's.", "conduction_offset_eV": "The film's conduction edge less the substrate's.", "work_of_separation_J_per_m2": "The energy to part the interface into two relaxed slabs, with the film still strained.", "shortest_distance_across_A": "The shortest distance between an atom of the substrate and one of the film.", "interface_dipole_eV": "How far joining raises the film's levels against the substrate's, from where a common vacuum level puts them."}, "search": ["the learned potential PET-MAD, with D3's dispersion, relaxed 32 placings, and has a work of separation of 4.54 J/m² for this one", "TaRuSb ends, before relaxing and in one cell of its face, in TaRuSb, TaRuSb at 2.2 Å", "FeSi ends, before relaxing and in one cell of its face, in Si, FeSi at 0.6 Å, Fe₂ at 1.3 Å, FeSi at 2.1 Å", "FeSi is chiral, and the search may have laid it in either hand"], "other_endings": [], "bonding": "shortest distance across 2.40 Å (Fe–Ta, the film's atom first); contacts within 1.17 times their covalent radii and 0.7 Å of both atoms' shortest: Fe–Ta 3.8 per nm² at 2.40 Å, Si–Ru 7.5 per nm² at 2.49–2.54 Å, Fe–Sb 7.5 per nm² at 2.56–2.98 Å, Si–Ta 7.5 per nm² at 2.66–2.75 Å, Si–Sb 3.8 per nm² at 2.67 Å, Fe–Ru 7.5 per nm² at 2.88–2.98 Å", "structure": {"cell_A": [[4.342, 0.0, 0.0], [0.0, 6.141, 0.0], [0.0, 0.0, 61.44]], "symbols": "Ta Ru Sb Ta Ru Sb Ta Ru Sb Ta Ru Sb Ta Ru Sb Ta Ru Sb Ta Ru Sb Ta Ru Sb Ta Ru Sb Ta Ru Sb Ta Ru Sb Si Fe Si Fe Fe Fe Si Si Si Fe Si Fe Fe Fe Si Si Si Fe Si Fe Fe Fe Si Si Si Fe Si Fe Fe Fe Si Si Si Fe Si Fe Fe Fe Si Si Si Fe Si Fe Fe Fe Si Si Si Fe Si Fe Fe Fe Si Si Si Fe Si Fe Fe Fe Si Si", "substrate_atoms": 33, "positions_from_the_learned_potential_A": [[0.0, 6.14, 7.15], [2.18, 4.65, 7.15], [0.0, 2.97, 6.83], [2.17, 3.09, 9.12], [4.34, 1.5, 9.19], [2.17, 0.02, 9.24], [0.0, 6.13, 11.37], [2.17, 4.61, 11.36], [0.0, 3.07, 11.33], [2.17, 3.07, 13.51], [0.0, 1.54, 13.51], [2.17, 0.0, 13.51], [0.0, 0.0, 15.68], [2.17, 4.61, 15.68], [0.0, 3.07, 15.68], [2.17, 3.07, 17.86], [0.0, 1.54, 17.86], [2.17, 0.0, 17.86], [0.0, 0.0, 20.03], [2.17, 4.61, 20.03], [0.0, 3.07, 20.03], [2.17, 3.07, 22.2], [0.0, 1.54, 22.2], [2.17, 0.0, 22.2], [0.0, 0.01, 24.36], [2.17, 4.61, 24.37], [4.34, 3.09, 24.33], [2.16, 3.1, 26.51], [0.01, 1.56, 26.47], [2.19, 0.02, 26.52], [0.06, 0.04, 28.67], [2.2, 4.73, 28.8], [4.28, 3.11, 28.59], [0.14, 5.36, 54.61], [2.32, 4.82, 54.02], [3.59, 2.96, 54.02], [1.4, 2.48, 53.37], [3.56, 0.83, 53.2], [0.18, 4.6, 52.46], [1.44, 0.34, 52.65], [2.27, 3.96, 51.92], [0.09, 2.38, 51.55], [2.32, 1.71, 50.97], [3.63, 6.05, 50.97], [1.37, 5.48, 50.26], [3.54, 3.93, 50.08], [0.16, 1.55, 49.4], [1.46, 3.38, 49.39], [2.26, 0.87, 48.83], [0.09, 5.47, 48.41], [2.34, 4.79, 47.84], [3.63, 2.97, 47.84], [1.37, 2.41, 47.13], [3.54, 0.87, 46.98], [0.17, 4.63, 46.27], [1.46, 0.3, 46.26], [2.26, 3.94, 45.69], [0.09, 2.4, 45.27], [2.34, 1.72, 44.7], [3.63, 6.04, 44.7], [1.37, 5.48, 43.99], [3.54, 3.94, 43.83], [0.17, 1.56, 43.13], [1.46, 3.38, 43.12], [2.26, 0.87, 42.55], [0.09, 5.47, 42.13], [2.34, 4.79, 41.55], [3.63, 2.97, 41.56], [1.37, 2.41, 40.85], [3.54, 0.87, 40.69], [0.17, 4.63, 39.99], [1.46, 0.3, 39.98], [2.26, 3.94, 39.41], [0.09, 2.4, 38.99], [2.34, 1.72, 38.41], [3.63, 6.04, 38.42], [1.37, 5.48, 37.71], [3.54, 3.94, 37.55], [0.17, 1.56, 36.85], [1.46, 3.38, 36.84], [2.26, 0.87, 36.27], [0.09, 5.47, 35.85], [2.34, 4.79, 35.29], [3.63, 2.97, 35.29], [1.38, 2.41, 34.59], [3.54, 0.86, 34.42], [0.16, 4.63, 33.72], [1.45, 0.3, 33.71], [2.27, 3.96, 33.15], [0.08, 2.4, 32.77], [2.34, 1.73, 32.17], [3.62, 6.02, 32.11], [1.35, 5.47, 31.46], [3.56, 3.91, 31.31], [0.15, 1.54, 30.58], [1.47, 3.38, 30.74], [2.28, 0.8, 30.1]], "relaxed_positions_A": [[0.0, 6.14, 7.15], [2.18, 4.65, 7.15], [0.0, 2.97, 6.83], [2.17, 3.09, 9.12], [4.34, 1.5, 9.19], [2.17, 0.02, 9.24], [0.0, 6.13, 11.37], [2.17, 4.61, 11.36], [0.0, 3.07, 11.33], [2.17, 3.07, 13.51], [0.0, 1.54, 13.51], [2.17, 0.0, 13.51], [0.0, 0.0, 15.68], [2.17, 4.61, 15.68], [0.0, 3.07, 15.68], [2.17, 3.07, 17.86], [0.0, 1.54, 17.86], [2.17, 0.0, 17.86], [0.0, 0.0, 20.03], [2.17, 4.61, 20.03], [0.0, 3.07, 20.03], [2.17, 3.07, 22.2], [0.0, 1.54, 22.2], [2.17, 0.0, 22.2], [0.0, 0.01, 24.36], [2.17, 4.61, 24.38], [4.34, 3.09, 24.34], [2.16, 3.1, 26.54], [0.01, 1.56, 26.48], [2.19, 0.01, 26.54], [0.06, 0.04, 28.73], [2.2, 4.74, 28.84], [4.3, 3.1, 28.6], [0.13, 5.34, 54.67], [2.31, 4.8, 54.09], [3.58, 2.95, 54.09], [1.39, 2.46, 53.43], [3.55, 0.82, 53.26], [0.17, 4.58, 52.52], [1.43, 0.32, 52.72], [2.26, 3.94, 51.98], [0.08, 2.36, 51.61], [2.32, 1.7, 51.03], [3.62, 6.04, 51.03], [1.37, 5.47, 50.32], [3.54, 3.91, 50.15], [0.16, 1.54, 49.46], [1.45, 3.36, 49.46], [2.25, 0.86, 48.89], [0.08, 5.46, 48.47], [2.33, 4.77, 47.9], [3.62, 2.96, 47.9], [1.36, 2.39, 47.19], [3.53, 0.85, 47.04], [0.16, 4.61, 46.33], [1.45, 0.29, 46.33], [2.25, 3.93, 45.75], [0.08, 2.39, 45.33], [2.33, 1.7, 44.76], [3.62, 6.03, 44.76], [1.36, 5.46, 44.05], [3.53, 3.93, 43.9], [0.16, 1.54, 43.19], [1.45, 3.36, 43.19], [2.25, 0.86, 42.61], [0.08, 5.46, 42.19], [2.33, 4.77, 41.62], [3.62, 2.96, 41.62], [1.36, 2.39, 40.91], [3.53, 0.85, 40.76], [0.16, 4.61, 40.05], [1.45, 0.29, 40.05], [2.25, 3.93, 39.47], [0.08, 2.39, 39.05], [2.33, 1.7, 38.48], [3.62, 6.03, 38.48], [1.36, 5.46, 37.77], [3.53, 3.93, 37.62], [0.16, 1.54, 36.91], [1.45, 3.36, 36.9], [2.25, 0.86, 36.33], [0.08, 5.46, 35.91], [2.33, 4.77, 35.35], [3.62, 2.95, 35.35], [1.36, 2.39, 34.64], [3.53, 0.85, 34.48], [0.16, 4.61, 33.78], [1.45, 0.29, 33.77], [2.26, 3.95, 33.21], [0.07, 2.38, 32.81], [2.33, 1.71, 32.23], [3.62, 6.01, 32.17], [1.34, 5.46, 31.5], [3.54, 3.91, 31.37], [0.15, 1.53, 30.61], [1.47, 3.37, 30.79], [2.29, 0.77, 30.16]], "largest_force_eV_per_A": 0.029}, "notes_on_the_results": {"warnings": ["The slab of TaRuSb carries a field, by which its levels are put 0.28 eV lower at the interface than in its middle. The values are less sure for that.", "Alone, the slab of TaRuSb has states deep in its gap, as a face that isn't fully reconstructed does. Its bare levels, the dipole and the work may therefore be far from a real surface's, and so may the line-up where the crystals hardly bond.", "Alone, the slab of FeSi has states deep in its gap, as a face that isn't fully reconstructed does. Its bare levels, the dipole and the work may therefore be far from a real surface's, and so may the line-up where the crystals hardly bond.", "The joined cell has next to no gap in r²SCAN, so the offsets depend on how the states there are filled."]}, "run_times": ["structure search with the learned potential PET-MAD and D3 (97 atoms): 146 s on 16 vCPUs (AMD EPYC).", "r²SCAN+rVV10 potentials and edges of a bulk crystal in our DFT code, 2 runs (3 to 8 atoms): 5 to 6 s each on 16 vCPUs (AMD EPYC).", "HSE06 band edges of a bulk crystal in our DFT code, 2 runs (3 to 8 atoms): 8 to 10 s each on 16 vCPUs (AMD EPYC).", "r²SCAN+rVV10 relaxation of a slab in our DFT code, 3 runs (33 to 97 atoms): 92 to 291 s each on 16 vCPUs (Intel Xeon).", "r²SCAN+rVV10 single point of a slab in our DFT code, 3 runs (33 to 97 atoms): 46 to 242 s each on 16 vCPUs (Intel Xeon)."]}